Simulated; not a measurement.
{"formula": "Mn4P6N12S", "space_group": "I-43m", "property": "magnetic ground state among collinear orders", "method": {"name": "r²SCAN", "program": "dft", "known_error": "On insulators without a U in our tests, it told rightly whether a magnet has a net moment or is an antiferromagnet in 124 of 135, missed measured ordered moments by 0.4 μB on average, and gave an order to 9 of 22 that really have none. Its competing phases and elements may have used one too. Put on one zero, their energies agreed within 0.13 meV per atom in nine of ten, but about one magnetic run in fifty ended in another state."}, "notes": ["The moments are spins alone, and a site's is that within a sphere whose radius is about 0.4 of its atom's shortest bond."], "caution": "Some of these results are doubtful; see the notes after them.", "values": {"magnetic_order": "antiferromagnetic", "kind_of_order_is_decided_in_this_method": true, "net_moment_μB_per_formula_unit": 0.0, "site_moments_μB": {"Mn": [4.02, -4.02]}, "list_of_orders": [{"order": "the ground state's order (spins opposed in 2/3 of the Mn–Mn pairs at 3.96 Å and 2/3 at 4.59 Å)", "energy_meV_per_magnetic_atom": -43}, {"order": "spins opposed in 2/3 of the Mn–Mn pairs at 3.96 Å and half at 4.59 Å", "energy_meV_per_magnetic_atom": -40}, {"order": "spins opposed in 2/3 of the Mn–Mn pairs at 3.96 Å and 1/3 at 4.59 Å", "energy_meV_per_magnetic_atom": -40}, {"order": "spins opposed in half of the Mn–Mn pairs at 3.96 Å and half at 4.59 Å", "energy_meV_per_magnetic_atom": -32}, {"order": "parallel spins", "energy_meV_per_magnetic_atom": 0}]}, "structure": {"cell": {"a": 8.31}, "sites": [["Mn", "8c", 0.1669, 0.1669, 0.1669], ["P", "12d", 0.25, 0.5, 0], ["N", "24g", 0.1424, 0.1424, 0.4182], ["S", "2a", 0, 0, 0]], "relaxed_in": "r²SCAN", "starting_structure": "a guess, made by putting other elements into another crystal's structure, and relaxing or resizing it with learned potentials"}, "ground_state": {"method": "r²SCAN", "program": "dft", "energy_above_hull_meV_per_atom": 0}, "notes_on_the_results": {"notes": ["By their coarse meshes of k-points, the list's energies can be several meV off.", "Spins are opposed in 2/3 of the Mn–Mn pairs at 3.92 Å and in 2/3 at 4.59 Å. The spins form alternating (100) layers, 1.4 to 2.8 Å apart.", "This is the lowest state found from seven collinear starts. The list's distances and energies, per Mn, are from rougher runs with fewer k-points, on the structure relaxed from parallel spins. With the two compared states relaxed and with the full k-points, this state lies 45 meV per Mn below parallel spins. The list leaves out further states, from −14.4 up.", "Without a U, the gap in r²SCAN of a compound with moments on an open d shell can be several times too narrow."]}}